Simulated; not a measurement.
{"formula": "SrBi2ZrO6", "space_group": "R3", "property": "elastic stiffness", "method": {"name": "r²SCAN, from the stresses under strains of about 1% with the atoms relaxed, at 0 K", "program": "dft", "known_error": "In our tests of r²SCAN on semiconductors and insulators without moments, the bulk modulus was typically 6% from the measured one (167 crystals), and the shear modulus 4%, mostly too high (57)."}, "notes": ["The constants are the independent ones, in Voigt's notation, with x along a and y in the plane of a and b.", "The values leave out spin–orbit coupling.", "The remaining notes are on the crystal's structure and ground state.", "With spin–orbit coupling a gap in r²SCAN is usually too narrow, so it needn't be nearer the real one than the gap without."], "caution": "The crystal's structure or ground state is in some doubt; see the notes after the results.", "values": {"bulk_modulus_GPa": null, "shear_modulus_GPa": null, "young_modulus_GPa": null, "poisson_ratio": null, "elastically_stable": false, "elastic_constants_GPa": {"C11": 105, "C12": 97.1, "C13": 27.5, "C33": 74.8, "C44": 20.9, "C14": 3.8, "C15": -19.1}, "density_g_per_cm3": 7.25}, "structure": {"cell": {"a": 6.033, "c": 15.103}, "sites": [["Bi", "3a", 0, 0, 0], ["Bi", "3a", 0, 0, 0.4985], ["Sr", "3a", 0, 0, 0.7202], ["Zr", "3a", 0, 0, 0.2084], ["O", "9b", 0.0729, 0.4113, 0.7704], ["O", "9b", 0.0745, 0.7333, 0.264]], "relaxed_in": "r²SCAN", "starting_structure": "a guess, made by putting other elements into a known structure and scaling its cell"}, "ground_state": {"method": "r²SCAN", "program": "dft", "energy_above_hull_meV_per_atom": 92, "magnetic_order": "none"}, "notes_on_the_results": {"notes": ["The crystal is mechanically unstable, and has no moduli: a strain in the proportions ε₄ = −0.6, ε₅ = −0.1, ε₆ = 1 lowers its energy.", "The remaining notes are on the crystal's structure and ground state.", "The crystal's relaxation moved far from the starting structure.", "Without spin–orbit coupling, a wide gap in r²SCAN of an oxide of Bi is typically within about 10% of the measured edge of absorption."]}, "run_times": {"this_property": ["r²SCAN relaxation in a fixed cell for the elastic constants, 5 runs (10 atoms, 5×5×5 k-mesh): from 9 s (4 steps) to 26 s (6 steps) on 16 vCPUs (AMD EPYC), summing to 96 s."]}}